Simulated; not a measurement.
{"series": "Diffusion of Ca along grain boundaries of Mo (bcc)", "what_changes": "the boundary", "about": "These values are gathered from the members' own records, and the series may have further members that aren't given here. A pair of members is compared in the methods that have both. The methods disagree on it if two put it in opposite orders, each by more than any stated margin, and it's otherwise too close to tell if one is within that margin. Signs are counted likewise. A percentage is null where the mean size is within the margin. Agreement between methods doesn't show that they're right.", "quantities": [{"quantity": "activation energy in the easiest direction, in eV", "methods_and_checks": ["r²SCAN forms and saddles in the DFT code, from a learned potential's search, with the other methods as single points on those structures, scaled to their own lattices. They're at 0 K, with one defect in a small periodic cell. Each activation energy counts from the lowest state in its own cell, so a boundary that binds the mover can have a higher one than the crystal and still carry more. H, B, C, N and O were made to travel only as interstitials. This sort missed its lab check, of activation energies in metals. Differences between guests in one metal were off by 0.41 eV, or 148% of their measured size. Differences between metals' self-diffusion were off by 0.50 eV, or 54% of their measured size. Most guests' measurements are of the triple product, which includes segregation, and were compared with the route's top over the guest in the perfect crystal. The median of three of our higher-energy boundaries stood for a polycrystal. Each was taken in its easiest direction, though a real polycrystal needs the harder ones too."], "members": [{"member": "Σ3 (112)[1-10] symmetric tilt boundary", "r²SCAN": 3.85, "PBEsol": 3.75, "RPBE": 3.47}, {"member": "Σ5 (310)[001] symmetric tilt boundary", "r²SCAN": 2.78, "PBEsol": 2.67, "RPBE": 2.8}, {"member": "Σ3 (111)[1-10] symmetric tilt boundary", "r²SCAN": 3.15, "PBEsol": 3.24, "RPBE": 2.99}, {"member": "Σ9 (114)[1-10] symmetric tilt boundary", "r²SCAN": 3.75, "PBEsol": 3.77, "RPBE": 3.5}, {"member": "Σ5 (210)[001] symmetric tilt boundary", "note": "For Ca in place of Mo, with one Mo vacancy, at the boundary: its highest hop along [001] moves 3 atoms at once, by 6.0 Å in all, in a cell only 7.0 Å wide, so its barrier may depend on that width.", "r²SCAN": 2.94, "PBEsol": 2.89, "RPBE": 2.71}], "agreement": {"margin": 0.05, "all methods": {"on_each_member's_sign": {"agree": 5, "disagree": 0}, "on_each_pair's_order": {"agree": 8, "disagree": 1, "too_close_to_tell": 1}}, "PBEsol against r²SCAN": {"on_each_member's_sign": {"agree": 5, "disagree": 0}, "on_each_pair's_order": {"agree": 9, "disagree": 0, "too_close_to_tell": 1}, "mean_difference": -0.03, "mean_absolute_difference_as_percent_of_the_mean_size": 2.2, "mean_absolute_difference_in_changes_between_members_as_percent_of_their_mean_size": 17.6}, "RPBE against r²SCAN": {"on_each_member's_sign": {"agree": 5, "disagree": 0}, "on_each_pair's_order": {"agree": 8, "disagree": 1, "too_close_to_tell": 1}, "mean_difference": -0.2, "mean_absolute_difference_as_percent_of_the_mean_size": 6.3, "mean_absolute_difference_in_changes_between_members_as_percent_of_their_mean_size": 30.2}}}, {"quantity": "segregation energy of the lowest state, in eV (negative where it's bound)", "methods_and_checks": ["r²SCAN forms and saddles in the DFT code, from a learned potential's search, with the other methods as single points on those structures, scaled to their own lattices. They're at 0 K, with one defect in a small periodic cell. Each activation energy counts from the lowest state in its own cell, so a boundary that binds the mover can have a higher one than the crystal and still carry more. H, B, C, N and O were made to travel only as interstitials. This sort missed its lab check, of activation energies in metals. Differences between guests in one metal were off by 0.41 eV, or 148% of their measured size. Differences between metals' self-diffusion were off by 0.50 eV, or 54% of their measured size. Most guests' measurements are of the triple product, which includes segregation, and were compared with the route's top over the guest in the perfect crystal. The median of three of our higher-energy boundaries stood for a polycrystal. Each was taken in its easiest direction, though a real polycrystal needs the harder ones too."], "members": [{"member": "Σ3 (112)[1-10] symmetric tilt boundary", "r²SCAN": -0.2, "PBEsol": -0.12, "RPBE": -0.16}, {"member": "Σ5 (310)[001] symmetric tilt boundary", "r²SCAN": -1.08, "PBEsol": -0.95, "RPBE": -1.16}, {"member": "Σ3 (111)[1-10] symmetric tilt boundary", "r²SCAN": -1.28, "PBEsol": -1.04, "RPBE": -1.18}, {"member": "Σ9 (114)[1-10] symmetric tilt boundary", "r²SCAN": -2.54, "PBEsol": -2.35, "RPBE": -2.42}, {"member": "Σ5 (210)[001] symmetric tilt boundary", "note": "For Ca in place of Mo, with one Mo vacancy, at the boundary: its highest hop along [001] moves 3 atoms at once, by 6.0 Å in all, in a cell only 7.0 Å wide, so its barrier may depend on that width.", "r²SCAN": -1.53, "PBEsol": -1.29, "RPBE": -1.43}], "agreement": {"margin": 0.05, "all methods": {"on_each_member's_sign": {"agree": 5, "disagree": 0}, "on_each_pair's_order": {"agree": 9, "disagree": 0, "too_close_to_tell": 1}}, "PBEsol against r²SCAN": {"on_each_member's_sign": {"agree": 5, "disagree": 0}, "on_each_pair's_order": {"agree": 10, "disagree": 0}, "mean_difference": 0.176, "mean_absolute_difference_as_percent_of_the_mean_size": 13.3, "mean_absolute_difference_in_changes_between_members_as_percent_of_their_mean_size": 8.4}, "RPBE against r²SCAN": {"on_each_member's_sign": {"agree": 5, "disagree": 0}, "on_each_pair's_order": {"agree": 9, "disagree": 0, "too_close_to_tell": 1}, "mean_difference": 0.056, "mean_absolute_difference_as_percent_of_the_mean_size": 6.6, "mean_absolute_difference_in_changes_between_members_as_percent_of_their_mean_size": 9.0}}}, {"quantity": "activation energy in the easiest direction less the perfect crystal's, in eV", "methods_and_checks": ["r²SCAN forms and saddles in the DFT code, from a learned potential's search, with the other methods as single points on those structures, scaled to their own lattices. They're at 0 K, with one defect in a small periodic cell. Each activation energy counts from the lowest state in its own cell, so a boundary that binds the mover can have a higher one than the crystal and still carry more. H, B, C, N and O were made to travel only as interstitials. This sort missed its lab check, of activation energies in metals. Differences between guests in one metal were off by 0.41 eV, or 148% of their measured size. Differences between metals' self-diffusion were off by 0.50 eV, or 54% of their measured size. Most guests' measurements are of the triple product, which includes segregation, and were compared with the route's top over the guest in the perfect crystal. The median of three of our higher-energy boundaries stood for a polycrystal. Each was taken in its easiest direction, though a real polycrystal needs the harder ones too."], "members": [{"member": "Σ3 (112)[1-10] symmetric tilt boundary", "r²SCAN": -0.24, "PBEsol": -0.23, "RPBE": -0.2}, {"member": "Σ5 (310)[001] symmetric tilt boundary", "r²SCAN": -1.31, "PBEsol": -1.31, "RPBE": -0.87}, {"member": "Σ3 (111)[1-10] symmetric tilt boundary", "r²SCAN": -0.94, "PBEsol": -0.74, "RPBE": -0.68}, {"member": "Σ9 (114)[1-10] symmetric tilt boundary", "r²SCAN": -0.34, "PBEsol": -0.2, "RPBE": -0.17}, {"member": "Σ5 (210)[001] symmetric tilt boundary", "note": "For Ca in place of Mo, with one Mo vacancy, at the boundary: its highest hop along [001] moves 3 atoms at once, by 6.0 Å in all, in a cell only 7.0 Å wide, so its barrier may depend on that width.", "r²SCAN": -1.16, "PBEsol": -1.09, "RPBE": -0.96}], "agreement": {"margin": 0.05, "all methods": {"on_each_member's_sign": {"agree": 5, "disagree": 0}, "on_each_pair's_order": {"agree": 8, "disagree": 1, "too_close_to_tell": 1}}, "PBEsol against r²SCAN": {"on_each_member's_sign": {"agree": 5, "disagree": 0}, "on_each_pair's_order": {"agree": 9, "disagree": 0, "too_close_to_tell": 1}, "mean_difference": 0.084, "mean_absolute_difference_as_percent_of_the_mean_size": 10.5, "mean_absolute_difference_in_changes_between_members_as_percent_of_their_mean_size": 17.9}, "RPBE against r²SCAN": {"on_each_member's_sign": {"agree": 5, "disagree": 0}, "on_each_pair's_order": {"agree": 8, "disagree": 1, "too_close_to_tell": 1}, "mean_difference": 0.222, "mean_absolute_difference_as_percent_of_the_mean_size": 27.8, "mean_absolute_difference_in_changes_between_members_as_percent_of_their_mean_size": 30.1}}}, {"quantity": "activation energy of that mover's dilute flux in the easiest direction less the perfect crystal's, in eV (with the segregation energy counted)", "methods_and_checks": ["r²SCAN forms and saddles in the DFT code, from a learned potential's search, with the other methods as single points on those structures, scaled to their own lattices. They're at 0 K, with one defect in a small periodic cell. Each activation energy counts from the lowest state in its own cell, so a boundary that binds the mover can have a higher one than the crystal and still carry more. H, B, C, N and O were made to travel only as interstitials. This sort missed its lab check, of activation energies in metals. Differences between guests in one metal were off by 0.41 eV, or 148% of their measured size. Differences between metals' self-diffusion were off by 0.50 eV, or 54% of their measured size. Most guests' measurements are of the triple product, which includes segregation, and were compared with the route's top over the guest in the perfect crystal. The median of three of our higher-energy boundaries stood for a polycrystal. Each was taken in its easiest direction, though a real polycrystal needs the harder ones too."], "members": [{"member": "Σ3 (112)[1-10] symmetric tilt boundary", "r²SCAN": -0.44, "PBEsol": -0.34, "RPBE": -0.36}, {"member": "Σ5 (310)[001] symmetric tilt boundary", "r²SCAN": -2.4, "PBEsol": -2.26, "RPBE": -2.04}, {"member": "Σ3 (111)[1-10] symmetric tilt boundary", "r²SCAN": -2.22, "PBEsol": -1.78, "RPBE": -1.87}, {"member": "Σ9 (114)[1-10] symmetric tilt boundary", "r²SCAN": -2.89, "PBEsol": -2.55, "RPBE": -2.59}, {"member": "Σ5 (210)[001] symmetric tilt boundary", "note": "For Ca in place of Mo, with one Mo vacancy, at the boundary: its highest hop along [001] moves 3 atoms at once, by 6.0 Å in all, in a cell only 7.0 Å wide, so its barrier may depend on that width.", "r²SCAN": -2.69, "PBEsol": -2.38, "RPBE": -2.39}], "agreement": {"margin": 0.05, "all methods": {"on_each_member's_sign": {"agree": 5, "disagree": 0}, "on_each_pair's_order": {"agree": 10, "disagree": 0}}, "PBEsol against r²SCAN": {"on_each_member's_sign": {"agree": 5, "disagree": 0}, "on_each_pair's_order": {"agree": 10, "disagree": 0}, "mean_difference": 0.266, "mean_absolute_difference_as_percent_of_the_mean_size": 12.5, "mean_absolute_difference_in_changes_between_members_as_percent_of_their_mean_size": 16.4}, "RPBE against r²SCAN": {"on_each_member's_sign": {"agree": 5, "disagree": 0}, "on_each_pair's_order": {"agree": 10, "disagree": 0}, "mean_difference": 0.278, "mean_absolute_difference_as_percent_of_the_mean_size": 13.1, "mean_absolute_difference_in_changes_between_members_as_percent_of_their_mean_size": 11.4}}}]}